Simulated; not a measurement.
{"series": "Diffusion of Nb in place of Co, with one Co vacancy, along grain boundaries of CoAl (CsCl type)", "what_changes": "the boundary", "about": "These values are gathered from the members' own records, and the series may have further members that aren't given here. A pair of members is compared in the methods that have both. The methods disagree on it if two put it in opposite orders, each by more than any stated margin, and it's otherwise too close to tell if one is within that margin. Signs are counted likewise. A percentage is null where the mean size is within the margin. Agreement between methods doesn't show that they're right.", "quantities": [{"quantity": "migration barrier in the easiest direction, in eV", "methods_and_checks": ["Each migration barrier counts from the lowest state in its own cell, so a boundary that binds the mover can have a higher one than the crystal and still carry more. A migration barrier leaves out the cost of forming the defect. Antisites weren't sought beside a guest, while one of the host's own defects stands for any small group that was found with that atom less or more. Too few measurements could be compared to pass or fail our migration barriers in conducting compounds. The mean error of r²SCAN was 1.56 eV for 3 loosely measured activation energies of guests in films of TiN (205% of their size, with all of ours too high). Such measurements disagree widely, and a film may have open gaps between its grains."]}, {"quantity": "segregation energy of the lowest state, in eV (negative where it's bound)", "methods_and_checks": ["Each migration barrier counts from the lowest state in its own cell, so a boundary that binds the mover can have a higher one than the crystal and still carry more. A migration barrier leaves out the cost of forming the defect. Antisites weren't sought beside a guest, while one of the host's own defects stands for any small group that was found with that atom less or more. Too few measurements could be compared to pass or fail our migration barriers in conducting compounds. The mean error of r²SCAN was 1.56 eV for 3 loosely measured activation energies of guests in films of TiN (205% of their size, with all of ours too high). Such measurements disagree widely, and a film may have open gaps between its grains. "]}, {"quantity": "migration barrier in the easiest direction less the perfect crystal's, in eV", "methods_and_checks": ["Each migration barrier counts from the lowest state in its own cell, so a boundary that binds the mover can have a higher one than the crystal and still carry more. A migration barrier leaves out the cost of forming the defect. Antisites weren't sought beside a guest, while one of the host's own defects stands for any small group that was found with that atom less or more. Too few measurements could be compared to pass or fail our migration barriers in conducting compounds. The mean error of r²SCAN was 1.56 eV for 3 loosely measured activation energies of guests in films of TiN (205% of their size, with all of ours too high). Such measurements disagree widely, and a film may have open gaps between its grains."]}, {"quantity": "activation energy of that mover's dilute flux in the easiest direction less the perfect crystal's, in eV (with the segregation energy counted)", "methods_and_checks": ["Each migration barrier counts from the lowest state in its own cell, so a boundary that binds the mover can have a higher one than the crystal and still carry more. A migration barrier leaves out the cost of forming the defect. Antisites weren't sought beside a guest, while one of the host's own defects stands for any small group that was found with that atom less or more. Too few measurements could be compared to pass or fail our migration barriers in conducting compounds. The mean error of r²SCAN was 1.56 eV for 3 loosely measured activation energies of guests in films of TiN (205% of their size, with all of ours too high). Such measurements disagree widely, and a film may have open gaps between its grains. "]}]}